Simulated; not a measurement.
{"reaction": "Nb(OH)F4 + H2O → Nb(OH)2F3 + HF", "what": "Protolysis in the gas: the OH of H2O takes the place of F on Nb, and that leaves with its H.", "about": "One reaction of two uncharged molecules in the gas. The first is a precursor for atomic layer or chemical vapour deposition, a fragment of one or the product of its earlier exchanges, and the other a co-reactant, etchant, by-product or radical that it may meet. Such reactions run where doses overlap, and are only analogues of those on a surface. The reaction was listed by rule, so the same pair may react faster in another way, and its molecules may never have been made. Each is taken as a monomer, though some, such as BH3 and many of Al's, dimerise. Formulas show which atoms are joined, and no multiple bonds.", "method": {"program": "PySCF 2.15.1, in Gaussian basis sets with density fitting. Elements beyond Kr have scalar-relativistic core potentials, and lighter ones no relativity.", "search": "The learned potential OrbMol-v2 searched each molecule's shapes, conformers and spins. It sought the path from random guesses with the bonds half made, and by drawing the free molecules together, and followed each saddle down on both sides. Isomers of one complex are taken to interconvert freely.", "structures": "The lowest few forms of each molecule and the lowest path's saddles were relaxed in ωB97X-D3(BJ), in def2-TZVP with def2-SVP on C and H. So were that path's intermediates, and the reactants' complex and the deepest one where the potential binds them by over 34 kJ/mol, in one whole spin. That functional also gave the harmonic vibrations (by finite differences), the dipoles, the Mayer bond orders and the Hirshfeld charges, whose free atoms are spherical, spin-restricted Hartree–Fock ones.", "energies": "Single points on those structures in def2-TZVPD, with no counterpoise correction. ωB97M-V is the main method, and each molecule has the spin that is lowest in it. Open shells are unrestricted, and so is a singlet saddle, pair's complex or molecule with a partly filled d shell, where ωB97X-D3(BJ) finds that lower. Those states were tested for stability only in that functional, from which the others start. The d⁰ molecules of Cr, Ru and Os were tested too, unless a doubt says otherwise, but are taken as open shells only where all four functionals prefer that by 8 kJ/mol or more, since exact exchange favours it. Other singlet molecules are restricted and untested. r²SCAN has no exact exchange, and usually puts barriers too low. Spin–orbit coupling is left out, but for the levels of free O, OH and halogen atoms, which are from separate first-order PBE0 runs in our DFT code.", "CCSD(T)": "On restricted Hartree–Fock orbitals with a frozen core, in def2-TZVPP, plus MP2's change on going to def2-QZVPP. It isn't extrapolated to a complete basis. Transition metals' outer s and p shells, and the d shells of Ga to Br and In to I, are correlated in these valence bases with no counterpoise correction, which overbinds their saddles and complexes (by up to 26 kJ/mol, or 39%, in a few tests in MP2).", "thermal_terms": "Ideal gases at 1 bar, of rigid rotors with unscaled harmonic vibrations, each in one conformer. The entropy of modes under about 100 cm⁻¹ is damped by Grimme's formula. All the methods share these terms.", "rates": "Transition-state theory from the free reactants over each saddle, with Eckart's tunnelling. That is in series with their meeting, as hard spheres 5 Å across, and with the products' parting, by detailed balance with such a meeting (or for a single product, with its falling apart at kT/h). They're forward rates, in the limit of high pressure, with any complex in a steady state. An error of 10 kJ/mol changes one eightfold at 300 °C. The shared entropies' error can be tenfold too, and isn't in the spread."}, "known_errors": ["Against measurements on small molecules, ωB97M-V missed three of our five marks. Its reaction enthalpies are off by 7 kJ/mol on average (8%) in 27 cases with no transition metal, which passed, and by 20 (24%) in 14 with one, which missed. Its 16 rates of abstraction are off threefold on average, which passed. Its 12 other rates are off twentyfold, and their changes between like cases by 106%, which missed. The worst are its only two of transition metals: Ti(NMe2)4 with NH3 is ten million times too slow, for no known reason, and Fe(CO)4 with H2, which changes spin, 20,000 times too fast. Its 20 activation energies are off by 7 kJ/mol (42%), which missed. In that order CCSD(T), which lacks that Ti case, is off by 6%, 16%, elevenfold, eightfold and 21%. Four more cases have no calculated rate. Nearly all the rates are of silanes and germanes, and none is of Mo, W, Ru, Rh or Ir, nor of an exchange between centres, a silylation, an addition to an oxo or a transfer of O.", "In 47 random cases with a rate, most of them small, a separate search from other random starts gave one over ten times higher in 1 (2%), by 300,000 times, and over ten times lower in 2.", "DFT refines only the potential's lowest saddle for a stage, unless that fails. "], "molecules": {"Nb(OH)F4": {"spin": "singlet", "reacting_bonds": ["Nb–F 1.85 Å, order 0.94"], "charges_e": ["Nb +1.13"], "dipole_D": 2.24, "symmetry_number": 1}, "H2O": {"spin": "singlet", "reacting_bonds": ["H–O 0.96 Å, order 1.00"], "dipole_D": 2.05, "symmetry_number": 2}, "Nb(OH)2F3": {"spin": "singlet", "reacting_bonds": ["Nb–O 1.87 Å, order 1.05"], "charges_e": ["Nb +1.10"], "dipole_D": 2.95, "symmetry_number": 1}, "HF": {"spin": "singlet", "reacting_bonds": ["H–F 0.93 Å, order 0.97"], "dipole_D": 1.9, "symmetry_number": 1}}, "reaction_enthalpy_at_298_K_kJ_mol": {"ωB97M-V": 30.3, "PW6B95-D3(BJ)": 29.8, "PBE0-D3(BJ)": 29.6, "r²SCAN-D4": 34.4, "CCSD(T)": 26.5, "range": "7.9 kJ/mol, 26% of their mean size", "signs": "agree"}, "of_which_zero_point_kJ_mol": -3.3, "reaction_entropy_at_298_K_J_mol_K": -5.6, "ωB97M-V_reaction_free_energy_at_1_bar_kJ_mol": {"100 °C": 32.4, "200 °C": 32.7, "300 °C": 32.9, "400 °C": 32.9}, "paths": [{"whole_spin": "singlet", "tries": 264, "path": "The lowest found. A lower one may exist.", "stages": [{"saddle_between": "the reactants' complex and the products' complex, by descents in DFT", "imaginary_mode_cm-1": "154i", "enthalpy_over_the_free_reactants_at_298_K_kJ_mol": {"ωB97M-V": 3.9, "PW6B95-D3(BJ)": 6.5, "PBE0-D3(BJ)": 3.2, "r²SCAN-D4": -4.6, "CCSD(T)": 1.5, "range": "11.1 kJ/mol, of values near zero", "signs": "differ"}, "of_which_zero_point_kJ_mol": 4.7, "entropy_at_298_K_J_mol_K": -158.7, "parting": ["Nb–F 2.31 Å, order 0.34", "H–O 1.39 Å, order 0.28"], "forming": ["Nb–O 2.03 Å, order 0.75", "H–F 1.04 Å, order 0.67"], "charge_on_the_first_reactants_atoms_e": -0.01, "structure_Å": "Nb 0.00 0.00 0.00; F 0.85 1.33 0.93; F 0.82 -1.38 0.96; F -1.18 -1.72 -0.98; F -1.26 1.20 -0.73; O 0.98 -0.20 -1.55; H 0.90 -0.74 -2.35; O -1.65 -0.65 0.99; H -2.39 -0.04 0.96; H -1.68 -1.52 -0.10"}], "lowest_complexes_found": [{"what": "the reactants' complex", "enthalpy_over_the_free_reactants_at_298_K_kJ_mol": {"ωB97M-V": -75.4, "PW6B95-D3(BJ)": -70.8, "PBE0-D3(BJ)": -68.2, "r²SCAN-D4": -74.5, "range": "7.2 kJ/mol, 10% of their mean size", "signs": "agree"}, "entropy_at_298_K_J_mol_K": -137.5, "parting": ["Nb–F 1.88 Å, order 0.89", "H–O 0.97 Å, order 0.95"], "forming": ["Nb–O 2.31 Å, order 0.33", "H–F 2.50 Å, order 0.00"], "charge_on_the_first_reactants_atoms_e": -0.22}]}], "rates": {"°C": [100, 200, 300, 400], "log10_rate_constant_cm3_per_molecule_and_s": {"ωB97M-V": [-15.2, -14.9, -14.7, -14.5], "PW6B95-D3(BJ)": [-15.6, -15.2, -14.9, -14.7], "PBE0-D3(BJ)": [-15.1, -14.8, -14.6, -14.4], "r²SCAN-D4": [-14.6, -14.1, -13.9, -13.8], "CCSD(T)": [-14.9, -14.7, -14.5, -14.3], "range": [1.0, 1.1, 1.0, 0.9]}, "ωB97M-V_log10_chance_per_collision": [-6.0, -5.7, -5.5, -5.4], "ωB97M-V_limited_at_300_°C_by": "a saddle", "ωB97M-V_tunnelling_factor_at_the_highest_saddle": [1.0, 1.0, 1.0, 1.0]}, "run_times": ["search over shapes, conformers and spins, with the learned potential OrbMol-v2, 4 runs (2 to 8 atoms): 12 to 36 s each on 4 vCPUs (AMD EPYC, Intel Xeon).", "ωB97X-D3(BJ) relaxations and vibrations, and single points in four functionals, in PySCF, 2 runs (7 to 8 atoms): 368 to 500 s each on 8 vCPUs (AMD EPYC).", "ωB97X-D3(BJ) relaxations and vibrations, and single points in four functionals, in PySCF, 2 runs (2 to 3 atoms): 10 to 18 s each on 4 vCPUs (AMD EPYC).", "search for a reaction's path, with the learned potential OrbMol-v2, 2 runs (10 atoms): 236 to 496 s each on 16 vCPUs (AMD EPYC).", "ωB97X-D3(BJ) saddle search and vibrations, and single points in four functionals, in PySCF (10 atoms): 1,668 s on 8 vCPUs (AMD EPYC).", "ωB97X-D3(BJ) relaxation of a complex, its vibrations, and single points in four functionals, in PySCF (10 atoms): 650 s on 8 vCPUs (AMD EPYC).", "CCSD(T) in a triple-zeta basis, and MP2 in that and a quadruple-zeta one, in PySCF (10 atoms): 1,891 s on 16 vCPUs (AMD EPYC).", "CCSD(T) in a triple-zeta basis, and MP2 in that and a quadruple-zeta one, in PySCF, 2 runs (7 to 8 atoms): 577 to 725 s each on 8 vCPUs (AMD EPYC, Intel Xeon).", "CCSD(T) in a triple-zeta basis, and MP2 in that and a quadruple-zeta one, in PySCF, 2 runs (2 to 3 atoms): 4 to 5 s each on 4 vCPUs (AMD EPYC)."]}